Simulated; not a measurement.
{"material": "Pnma PtSi(100) on Fm-3m SrO(100)", "family": "metals on semiconductors and insulators", "design": {"substrate": "SrO", "film": "PtSi", "fit": 1}, "method": "One abrupt interface between two stoichiometric slabs in vacuum, at 0 K, with the film strained to the substrate. Indices are on the axes of each space group's standard setting. Each crystal was relaxed beforehand in r²SCAN+rVV10 in VASP. The learned potential PET-MAD ranked its faces and endings, and with D3 chose the arrangement, and but for magnetic metals and some other magnets set the film's thinning and inner displacements and each slab's far face, which DFT holds as they are. r²SCAN+rVV10 in our DFT code (PAW, 480 eV, dipole correction) relaxed up to 6 Å on each side of the interface, and the same atoms of each slab alone, for up to three pairs of endings. The values are those of the pair with the highest work of separation less the cost of its two cuts, which is the potential's less what the bare slabs gain in DFT. Band edges are those of the unstrained bulk crystals in HSE06, plus any spin–orbit shift from r²SCAN in VASP, lined up by the atoms' potentials in each slab's middle, and followed to the interface along any field there.", "check_against_measurements": {"summary": "The barriers were compared with published measurements on 249 pairs, whatever face was measured and with a pair's two barriers related by its measured gap, and were 0.45 eV off for electrons and 0.53 for holes (root mean square), with the largest misses on wide gaps. Their differences between two substrates under one metal beat predicting none, though for electrons only narrowly without the gaps of over 5 eV, but those between two metals on one substrate didn't: they were 0.44 eV off against 0.38, though 70% of those measured at 0.2 eV or more had the right sign. The works were compared with those of 62 pairs, mostly from liquid drops on ceramics or glass and then raised by 28% (the median by which the solid metals' calculated surface energies exceed their liquids' measured surface tensions), and were 0.76 J/m² too high on average, most of all on nitrides, SiC and diamond, and their differences were worse than predicting none (1.04 against 0.54 J/m²). The dipole is unchecked. Where two metals' barriers were calculated to differ by 0.65 eV or more, the measured difference was typically a third of that, so a ranking of metals is the calculation's, and may not hold in real contacts. The 25 electron barriers that were calculated at 0.6 eV or less, with 1.5 eV or more for holes, were 0.5 eV too low on average. About a fifth of the library was added after this comparison: most of its magnets, ordered alloys and semimetals, every crystal of over 24 atoms, and those with Pr, Nd or a noble gas. Eleven electron barriers with those metals, seven of them Cr's, were then 0.77 eV off, or 0.43 without Cr on BN, which was 2.2 eV too low. Three more were stopped unfinished.", "properties": {"electron barrier": {"bar": "missed, with an error in a change of substrate of 0.63 eV, against a bar of 0.40 and 1.31 for predicting no change", "least_change_taken_as_resolved": "0.65 eV"}, "hole barrier": {"bar": "missed, with an error in a change of substrate of 0.80 eV, against a bar of 0.40 and 1.71 for predicting no change", "least_change_taken_as_resolved": "0.8 eV"}}, "failed": {"a barrier's change between two metals on one substrate": "an error of 0.44 eV, against a bar of 0.40 and 0.38 for predicting no change", "work of separation": "an error in a change of 1.04 J/m², against a bar of 0.45 and 0.54 for predicting no change"}}, "known_limit": "Against measurements of liquid metals on crystals with a gap, this method's works of separation did worse than predicting no change. They are those of ideal, clean faces, and can be many times the measured ones, above all on diamond, SiC and nitrides. Our DFT code often warns that a k-mesh, which is shifted off Γ, lacks the crystal's symmetry. For 107 bulk crystals with that warning, the HSE06 gaps were within 0.1 eV of VASP's. Its effect on the slabs is untested.", "warnings": ["Nothing tests how far the two crystals would react in time, or whether this interface could be grown. Other faces, endings or oxygen contents can give very different values."], "caution": "Some of these results are doubtful; see the notes after them.", "substrate": {"formula": "SrO", "space_group": "Fm-3m", "lattice_lengths_A": [5.149, 5.149, 5.149], "face": "(100)", "cells_in_the_ending": 1, "outer_planes_before_relaxing": "SrO, SrO at 2.6 Å", "on_the_relaxed_bare_face": "each element's outermost atom lies at a depth of 0.0 Å for Sr and 0.1 Å for O", "hse06_gap_eV": 4.77, "r2scan_rvv10_gap_without_spin_orbit_coupling_eV": 3.75, "spin_orbit_coupling_included": true, "bare_ionisation_energy_eV": 4.81, "bare_electron_affinity_eV": 0.03}, "film": {"formula": "PtSi", "space_group": "Pnma", "lattice_lengths_A": [5.611, 3.606, 5.932], "face": "(100)", "cells_in_the_ending": 1, "outer_planes_before_relaxing": "Si, Pt₂ at 1.0 Å, Si at 2.0 Å, Si at 2.8 Å", "on_the_relaxed_bare_face": "each element's outermost atom lies at a depth of 0.0 Å for Si and 0.8 Å for Pt", "note": "The lattice lengths are the unstrained crystal's, and the bare levels the strained film's.", "bare_work_function_eV": 5.16}, "fit": "3 cells of PtSi(100) on 5 of SrO(100), with [010] along [011], in 66.3 Å² and 130 atoms; the film is strained by +2.3% and +1.0% in the plane and −1.5% along its normal", "values": {"electron_barrier_eV": 0.92, "hole_barrier_eV": 3.85, "work_of_separation_J_per_m2": 2.21, "shortest_distance_across_A": 1.68, "interface_dipole_eV": 4.2}, "standard_errors": {}, "definitions": {"electron_barrier_eV": "The substrate's conduction edge less the Fermi level.", "hole_barrier_eV": "The Fermi level less the substrate's valence edge.", "work_of_separation_J_per_m2": "The energy to part the interface into two relaxed slabs, with the film still strained.", "shortest_distance_across_A": "The shortest distance between an atom of the substrate and one of the film.", "interface_dipole_eV": "How far joining raises the film's levels against the substrate's, from where a common vacuum level puts them."}, "search": ["the learned potential PET-MAD, with D3's dispersion, relaxed 32 placings, and has a work of separation of 2.17 J/m² for this one", "SrO ends, before relaxing and in one cell of its face, in SrO, SrO at 2.6 Å", "PtSi ends, before relaxing and in one cell of its face, in Si, Pt₂ at 1.0 Å, Si at 2.0 Å, Si at 2.8 Å"], "other_endings": [], "bonding": "shortest distance across 1.68 Å (Si–O, the film's atom first); contacts within 1.17 times their covalent radii and 0.7 Å of both atoms' shortest: Si–O 4.5 per nm² at 1.68–1.76 Å, Pt–Sr 15.1 per nm² at 3.05–3.70 Å", "structure": {"cell_A": [[3.641, 0.0, 0.0], [0.0, 18.204, 0.0], [0.0, 0.0, 44.8]], "symbols": "Sr O Sr O Sr O Sr O Sr O Sr O Sr O Sr O Sr O Sr O Sr O Sr O Sr O Sr O Sr O Sr O Sr O Sr O Sr O Sr O Sr O Sr O Sr O Sr O Sr O Sr O Sr O Sr O Sr O Sr O Sr O Sr O Sr O Sr O Sr O Si Pt Pt Si Si Pt Pt Si Si Pt Pt Si Si Pt Pt Si Si Pt Pt Si Si Pt Pt Si Si Pt Pt Si Si Pt Pt Si Si Pt Pt Si Si Pt Pt Si Si Pt Pt Si Si Pt Pt Si Si Pt Pt Si Si Pt Pt Si Si Pt Pt Si", "substrate_atoms": 70, "positions_from_the_learned_potential_A": [[3.64, 0.0, 7.24], [1.82, 1.82, 7.32], [1.82, 1.82, 9.79], [3.64, 0.0, 9.8], [0.0, 0.0, 12.38], [1.82, 1.82, 12.38], [1.82, 1.82, 14.95], [0.0, 0.0, 14.95], [0.0, 0.0, 17.52], [1.82, 1.82, 17.52], [1.83, 1.89, 19.98], [0.0, 18.14, 20.05], [0.0, 0.27, 22.55], [1.82, 1.84, 22.31], [3.64, 3.64, 7.24], [1.82, 5.46, 7.32], [1.82, 5.46, 9.79], [3.64, 3.64, 9.8], [-0.0, 3.64, 12.38], [1.82, 5.46, 12.38], [1.82, 5.46, 14.95], [-0.0, 3.64, 14.95], [-0.0, 3.64, 17.52], [1.82, 5.46, 17.52], [1.82, 5.45, 20.11], [0.0, 3.68, 20.09], [0.0, 3.41, 22.82], [1.82, 5.33, 22.94], [3.64, 7.28, 7.24], [1.82, 9.1, 7.32], [1.82, 9.1, 9.79], [3.64, 7.28, 9.8], [-0.0, 7.28, 12.38], [1.82, 9.1, 12.38], [1.82, 9.1, 14.95], [-0.0, 7.28, 14.95], [-0.0, 7.28, 17.52], [1.82, 9.1, 17.52], [1.82, 9.09, 20.09], [0.0, 7.23, 20.17], [0.01, 7.33, 22.81], [1.82, 9.04, 22.5], [3.64, 10.92, 7.24], [1.82, 12.74, 7.32], [1.82, 12.74, 9.79], [3.64, 10.92, 9.8], [-0.0, 10.92, 12.38], [1.82, 12.74, 12.38], [1.82, 12.74, 14.95], [-0.0, 10.92, 14.95], [-0.0, 10.92, 17.52], [1.82, 12.74, 17.52], [1.82, 12.71, 20.17], [0.0, 10.96, 20.16], [0.0, 10.6, 22.92], [1.81, 12.76, 22.73], [3.64, 14.56, 7.24], [1.82, 16.38, 7.32], [1.82, 16.39, 9.79], [3.64, 14.56, 9.8], [-0.0, 14.56, 12.38], [1.82, 16.38, 12.38], [1.82, 16.38, 14.95], [-0.0, 14.56, 14.95], [-0.0, 14.56, 17.52], [1.82, 16.38, 17.52], [1.82, 16.4, 20.06], [3.64, 14.61, 20.31], [0.0, 14.75, 22.9], [1.82, 16.63, 22.94], [0.0, 16.04, 37.56], [1.82, 14.73, 36.74], [3.64, 12.23, 36.65], [1.82, 10.97, 35.81], [0.0, 14.04, 35.03], [1.82, 15.42, 33.94], [0.01, 11.72, 33.87], [1.83, 13.08, 33.0], [0.0, 16.07, 32.17], [1.82, 14.71, 31.2], [3.64, 12.34, 31.15], [1.82, 10.98, 30.18], [3.63, 13.97, 29.41], [1.8, 15.31, 28.47], [3.63, 11.6, 28.4], [1.82, 12.96, 27.5], [0.01, 16.06, 26.65], [1.83, 14.76, 25.74], [0.0, 12.35, 25.73], [1.82, 12.78, 24.41], [0.0, 9.98, 37.56], [1.82, 8.67, 36.74], [3.64, 6.16, 36.65], [1.82, 4.9, 35.81], [0.0, 7.97, 35.03], [1.82, 9.35, 33.94], [0.01, 5.65, 33.87], [1.83, 7.01, 33.0], [0.0, 10.0, 32.17], [1.82, 8.64, 31.2], [3.64, 6.27, 31.15], [1.82, 4.91, 30.18], [3.63, 7.95, 29.38], [1.8, 9.29, 28.47], [3.63, 5.58, 28.45], [1.82, 6.99, 27.45], [0.01, 10.0, 26.35], [1.83, 8.59, 25.72], [0.01, 6.26, 25.72], [1.82, 5.19, 24.66], [0.0, 3.91, 37.56], [1.82, 2.6, 36.74], [3.64, 0.09, 36.65], [1.82, 17.03, 35.81], [0.0, 1.9, 35.03], [1.82, 3.28, 33.94], [0.01, 17.79, 33.87], [1.83, 0.95, 33.0], [0.0, 3.94, 32.17], [1.82, 2.57, 31.2], [3.64, 0.21, 31.15], [1.82, 17.04, 30.18], [3.63, 1.86, 29.37], [1.81, 3.2, 28.47], [3.62, 17.75, 28.42], [1.81, 0.92, 27.26], [0.0, 3.97, 26.56], [1.82, 2.79, 25.64], [0.0, 0.04, 25.61], [1.82, 16.94, 24.67]], "relaxed_positions_A": [[3.64, 0.0, 7.24], [1.82, 1.82, 7.32], [1.82, 1.82, 9.79], [3.64, 0.0, 9.8], [0.0, 0.0, 12.38], [1.82, 1.82, 12.38], [1.82, 1.82, 14.95], [0.0, 0.0, 14.95], [0.0, 0.0, 17.52], [1.82, 1.82, 17.52], [1.82, 1.9, 19.97], [0.0, 18.14, 20.04], [0.0, 0.3, 22.55], [1.82, 1.86, 22.28], [3.64, 3.64, 7.24], [1.82, 5.46, 7.32], [1.82, 5.46, 9.79], [3.64, 3.64, 9.8], [0.0, 3.64, 12.38], [1.82, 5.46, 12.38], [1.82, 5.46, 14.95], [0.0, 3.64, 14.95], [0.0, 3.64, 17.52], [1.82, 5.46, 17.52], [1.82, 5.45, 20.15], [0.0, 3.69, 20.07], [0.0, 3.44, 22.82], [1.82, 5.34, 22.9], [3.64, 7.28, 7.24], [1.82, 9.1, 7.32], [1.82, 9.1, 9.79], [3.64, 7.28, 9.8], [0.0, 7.28, 12.38], [1.82, 9.1, 12.38], [1.82, 9.1, 14.95], [0.0, 7.28, 14.95], [0.0, 7.28, 17.52], [1.82, 9.1, 17.52], [1.82, 9.07, 20.08], [0.0, 7.24, 20.14], [0.0, 7.35, 22.85], [1.82, 9.06, 22.48], [3.64, 10.92, 7.24], [1.82, 12.74, 7.32], [1.82, 12.74, 9.79], [3.64, 10.92, 9.8], [0.0, 10.92, 12.38], [1.82, 12.74, 12.38], [1.82, 12.74, 14.95], [0.0, 10.92, 14.95], [0.0, 10.92, 17.52], [1.82, 12.74, 17.52], [1.82, 12.72, 20.17], [-0.0, 10.96, 20.15], [-0.0, 10.64, 22.83], [1.82, 12.78, 22.71], [3.64, 14.56, 7.24], [1.82, 16.38, 7.32], [1.82, 16.39, 9.79], [3.64, 14.56, 9.8], [0.0, 14.56, 12.38], [1.82, 16.38, 12.38], [1.82, 16.38, 14.95], [0.0, 14.56, 14.95], [0.0, 14.56, 17.52], [1.82, 16.38, 17.52], [1.82, 16.42, 20.09], [3.64, 14.61, 20.28], [0.0, 14.74, 22.89], [1.82, 16.63, 22.88], [-0.0, 16.03, 37.52], [1.82, 14.72, 36.71], [3.63, 12.21, 36.62], [1.81, 10.95, 35.77], [-0.0, 14.03, 35.0], [1.82, 15.41, 33.91], [0.0, 11.71, 33.83], [1.82, 13.07, 32.97], [-0.0, 16.06, 32.14], [1.82, 14.7, 31.17], [3.63, 12.33, 31.12], [1.81, 10.96, 30.15], [3.63, 13.97, 29.39], [1.81, 15.32, 28.44], [3.62, 11.58, 28.37], [1.81, 12.96, 27.49], [-0.0, 16.0, 26.64], [1.82, 14.73, 25.72], [0.0, 12.31, 25.68], [1.82, 12.74, 24.39], [-0.0, 9.97, 37.52], [1.82, 8.65, 36.71], [3.63, 6.15, 36.62], [1.81, 4.89, 35.77], [-0.0, 7.96, 35.0], [1.82, 9.34, 33.91], [0.0, 5.64, 33.83], [1.82, 7.0, 32.97], [-0.0, 9.99, 32.14], [1.82, 8.63, 31.17], [3.63, 6.26, 31.12], [1.81, 4.9, 30.15], [3.62, 7.94, 29.36], [1.79, 9.27, 28.46], [3.63, 5.57, 28.42], [1.81, 6.95, 27.43], [0.02, 9.98, 26.37], [1.84, 8.57, 25.75], [0.01, 6.22, 25.69], [1.83, 5.16, 24.63], [-0.0, 3.9, 37.52], [1.82, 2.59, 36.71], [3.63, 0.08, 36.62], [1.81, 17.02, 35.77], [-0.0, 1.89, 35.0], [1.82, 3.27, 33.91], [0.0, 17.78, 33.83], [1.82, 0.93, 32.97], [-0.0, 3.92, 32.14], [1.82, 2.56, 31.17], [3.63, 0.19, 31.12], [1.81, 17.03, 30.15], [3.63, 1.83, 29.33], [1.8, 3.17, 28.46], [3.63, 17.72, 28.38], [1.82, 0.9, 27.22], [0.01, 3.96, 26.54], [1.83, 2.8, 25.65], [-0.0, -0.06, 25.58], [1.82, 16.88, 24.62]], "largest_force_eV_per_A": 0.037}, "notes_on_the_results": {"warnings": ["The slab of SrO carries a field, by which its levels are put 0.17 eV lower at the interface than in its middle. The values are less sure for that.", "The joined cell has rearranged, moving an atom of Si in PtSi by 1.8 Å, and another search could end elsewhere."]}, "run_times": ["structure search with the learned potential PET-MAD and D3 (130 atoms): 210 s on 16 vCPUs (AMD EPYC).", "r²SCAN+rVV10 potentials and edges of a bulk crystal in our DFT code (2 atoms): 6 s on 16 vCPUs (Intel Xeon).", "HSE06 band edges of a bulk crystal in our DFT code (2 atoms): 6 s on 16 vCPUs (Intel Xeon).", "r²SCAN+rVV10 relaxation of a slab in our DFT code (130 atoms): 2,031 s on 16 vCPUs (Intel Xeon).", "r²SCAN+rVV10 single point of a slab in our DFT code, 3 runs (60 to 130 atoms): 47 to 709 s each on 16 vCPUs (AMD EPYC, Intel Xeon).", "r²SCAN+rVV10 relaxation of a slab in our DFT code, 2 runs (60 to 70 atoms): 96 to 120 s each on 16 vCPUs (AMD EPYC, Intel Xeon)."]}